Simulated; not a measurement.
{"formula": "Fr3K(TeO3)2", "space_group": "P-3m1", "property": "relaxed structure and formation energy", "method": {"name": "r²SCAN+rVV10", "program": "dft", "known_error": "On compounds with a large volume per atom in our tests, it missed measured formation enthalpies by 0.06 eV per atom and volumes by 1.7% on average."}, "notes": ["A learned potential took the relaxation's first steps, and DFT finished it. No distortion of lower symmetry was looked for, except any that an order of spins or orbitals brings, so the crystal may be unstable against one.", "The values with spin–orbit coupling rest on a further run, with no atom moved. All the others leave it out.", "The hull is built from a list of measured and predicted phases of these elements, in the same method. Most of those were relaxed by a learned potential and then loosely by DFT, which in a few left the potential's cell as it was.", "A label such as Fr1 counts that element's sites, in the structure's order.", "Our list of phases has no other structure of this formula, so none was compared.", "Nearly all the compounds of Fr from which the hull is built are copies of like elements' compounds, so a missing competing phase is likelier than usual.", "Francium has no stable isotope, so this crystal is radioactive.", "The gap in r²SCAN+rVV10 is typically 20 to 30% too narrow, by our tests."], "structure": {"cell": {"a": 6.596, "c": 7.984}, "sites": [["Fr", "1a", 0, 0, 0], ["Fr", "2d", "1/3", "2/3", 0.3522], ["K", "1b", 0, 0, 0.5], ["Te", "2d", "1/3", "2/3", 0.817], ["O", "6i", 0.1882, 0.8118, 0.7121]], "relaxed_in": "r²SCAN+rVV10", "before_relaxation": {"source": "a guess, made by putting other elements into another crystal's structure, with its cell estimated from like compounds, by learned potentials and a fit to DFT's volumes", "space_group": "P-3m1", "cell": {"a": 6.738, "c": 8.104}, "sites": [["Fr", "1a", 0, 0, 0], ["Fr", "2d", "1/3", "2/3", 0.3544], ["K", "1b", 0, 0, 0.5], ["Te", "2d", "1/3", "2/3", 0.8177], ["O", "6i", 0.1875, 0.8125, 0.7116]]}}, "values": {"formation_energy_eV_per_atom": -1.636, "energy_above_hull_meV_per_atom": 0, "band_gap_eV": 3.69, "gap_is_direct": false, "least_direct_gap_eV": 3.79, "density_g_per_cm3": 5.85, "volume_Å3_per_atom": 25.07, "magnetic_order": "none", "formation_energy_with_spin_orbit_eV_per_atom": -1.629, "band_gap_with_spin_orbit_eV": 3.66, "least_direct_gap_with_spin_orbit_eV": 3.73, "dimensions_of_bonding": 3, "is_polar": false, "nearest_neighbours_Å": {"Te–O": 1.86, "K–O": 2.74, "Fr–O": 3.15}, "neighbours": {"Fr1": "6 O at 3.15 Å, 2 K at 3.99 Å and 6 Te at 4.08 Å", "Fr2": "9 O (3 at 3.32 and 6 at 3.35 Å), 5 Te (1 at 3.71, 3 at 4.04 and 1 at 4.27 Å) and 3 K at 3.99 Å", "K": "6 O at 2.74 Å [KO₆ octahedron, angles 86 to 94°]", "Te": "3 O at 1.86 Å and 8 Fr at 3.71 to 4.27 Å", "O": "1 Te at 1.86 Å, 1 K at 2.74 Å and 4 Fr (1 at 3.15, 1 at 3.32 and 2 at 3.35 Å)"}, "lowest_mixture_of_other_formulas": [{"formula": "FrKTeO3", "space_group": "P-3m1", "share_of_atoms": 0.5, "formation_energy_eV_per_atom": -1.653, "structure_is_by_analogy": true}, {"formula": "Fr2TeO3", "space_group": "P-3", "share_of_atoms": 0.5, "formation_energy_eV_per_atom": -1.609, "structure_is_by_analogy": true}], "energy_above_that_mixture_meV_per_atom": -5}, "notes_on_the_results": {"notes": ["The formation energy is relative to bcc Fr (a calculated form, as the solid has never been made), bcc K, trigonal Te and O₂ molecules.", "The relaxed crystal is itself among the listed phases, one built by analogy with a form of Cs₃KTe₂O₆.", "No moments survive from a start with parallel spins.", "The band gap is indirect, from a point near k = (0.03, 0.34, 0.46) to K. The least direct gap lies at a point near k = (0, 0, 0.4). Here k is in the reciprocal axes of the conventional cell."]}, "run_times": {"relaxation_and_ground_state": ["The learned potential PET-MAD, first guess at the structure, which DFT may not use (12 atoms): 14 s on 4 vCPUs (AMD EPYC).", "r²SCAN+rVV10 single point, 3 runs (12 atoms): from 31 s (18 k-points) to 57 s (36 k-points, spin-polarised) on 4 vCPUs (Intel Xeon), summing to 2.2 min.", "r²SCAN+rVV10 relaxation (12 atoms, 36 k-points, 6 steps): 2.4 min on 4 vCPUs (Intel Xeon).", "r²SCAN+rVV10 single point with band energies, 2 runs (12 atoms, 36 k-points): 8 s (bands at 55 k-points) and 8 s (bands at 54 k-points) on 16 vCPUs (AMD EPYC).", "r²SCAN+rVV10 single point with band energies (12 atoms, 36 k-points, bands at 26 k-points): 47 s on 4 vCPUs (Intel Xeon).", "r²SCAN+rVV10+SOC single point with band energies (12 atoms, 18 k-points, bands at 12 k-points): 29 s on 16 vCPUs (AMD EPYC).", "Together these used 35 vCPU-minutes."]}}